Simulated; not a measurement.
{"formula": "Y6MnGe2S14", "space_group": "P3", "property": "surface energy and band edges", "of": {"face": "(0 1 -1 1)", "terminations": ["half a plane of S, with Y at 0.49 Å beneath it as cut", "S, with half a plane of S at 0.23 Å and YS at 1.03 Å beneath it as cut"]}, "method": {"name": "r²SCAN on a slab", "program": "dft"}, "notes": ["The cut isn't flat, but goes round some atoms.", "The cut breaks 13.9 Y–S (2.71 to 3.44 Å) and 1.0 Ge–S (2.20 Å) bonds per nm², for the two new faces together.", "The slab's two sides differ, so its energy and stress are their means, and any pair of numbers is in the order of the terminations.", "The slab is bare and stoichiometric. A learned potential (PET-OMat) chose its cut.", "The remaining notes are on the crystal's structure and ground state.", "r²SCAN can choose the wrong magnetic order, or give one to a crystal that really has none."], "caution": "Some of these results are doubtful; see the notes after them.", "values": {"mean_surface_energy_J_per_m2": null, "ionisation_energy_eV": null, "electron_affinity_eV": null}, "structure": {"cell": {"a": 9.789, "c": 5.872}, "sites": [["Y", "3d", 0.1392, 0.358, 0], ["Y", "3d", 0.3607, 0.2219, 0.4924], ["Mn", "1a", 0, 0, 0.6972], ["Ge", "1b", "1/3", "2/3", 0.5789], ["Ge", "1c", "2/3", "1/3", 0.0695], ["S", "1b", "1/3", "2/3", 0.205], ["S", "1c", "2/3", "1/3", 0.6966], ["S", "3d", 0.0993, 0.251, 0.4477], ["S", "3d", 0.0973, 0.5751, 0.7371], ["S", "3d", 0.2501, 0.1492, 0.93], ["S", "3d", 0.521, 0.0976, 0.229]], "relaxed_in": "r²SCAN", "starting_structure": "a guess, made by putting other elements into another crystal's structure, and relaxing or resizing it with learned potentials", "slab": {"atoms": 230, "thickness_A": 24.1, "surface_cell": {"a": 9.79, "b": 20.62, "gamma": 90.0}}}, "ground_state": {"method": "r²SCAN", "program": "dft", "energy_above_hull_meV_per_atom": 0, "magnetic_order": "antiferromagnetic"}, "notes_on_the_results": {"notes": ["As cut, the slab has an electric field inside, from a polar cut or from charge that passes between its sides, and it wasn't relaxed. Another termination of this face needn't have one. Such a field tilts a slab's levels, and makes its energy depend on its thickness. So its figures are unreliable, and none is given as a value.", "The remaining notes are on the crystal's structure and ground state.", "Without a U, the gap in r²SCAN of a compound with moments on an open d shell can be several times too narrow."], "on_the_method": {"known_error": "None applies, since it gives no value."}}, "run_times": {"this_property": ["The learned potential PET-OMat, first guess at the structure, which DFT may not use (46 atoms): 12 s on 4 vCPUs (AMD EPYC).", "The learned potential PET-OMat, screening and relaxations of candidate slabs, 6 runs: from 20 s (at most 96 atoms) to 8.6 min (at most 200 atoms, 8 faces) on 16 vCPUs (AMD EPYC), summing to 24 min.", "r²SCAN single point, 24 runs (spin-polarised): from 26 s (46 atoms, 18 k-points) to 47 min (230 atoms, 3 k-points, cell with vacuum) on 16 vCPUs (AMD EPYC), summing to 2.4 h.", "r²SCAN single point, 7 runs (spin-polarised): from 5.6 min (92 atoms, 144 k-points) to 61 min (230 atoms, 18 k-points, cell with vacuum) on 32 vCPUs, summing to 3.3 h.", "r²SCAN relaxation in a fixed cell, 7 runs (spin-polarised, cell with vacuum): from 56 s (46 atoms, 4 k-points, 7 steps) to 11 min (92 atoms, 12 k-points, 8 steps) on 16 vCPUs (AMD EPYC), summing to 35 min.", "r²SCAN relaxation in a fixed cell (184 atoms, 12 k-points, spin-polarised, cell with vacuum, 13 steps): 38 min on 32 vCPUs (Intel Xeon).", "r²SCAN single point with band energies, 3 runs (spin-polarised): from 19 s (46 atoms, 9 k-points, bands at 1 k-point) to 9.5 min (138 atoms, 6 k-points, bands at 14 k-points, cell with vacuum) on 16 vCPUs (AMD EPYC), summing to 15 min.", "r²SCAN single point with band energies (184 atoms, 24 k-points, bands at 14 k-points, spin-polarised, cell with vacuum): 21 min on 32 vCPUs (Intel Xeon).", "HSE06 single point with band energies (46 atoms, 9 k-points, bands at 1 k-point, spin-polarised): 82 s on 32 vCPUs (AMD EPYC).", "HSE06 single point, 2 runs (spin-polarised, cell with vacuum): 8.8 min (46 atoms, 9 k-points) and 10 min (92 atoms, 4 k-points) on 16 vCPUs (AMD EPYC).", "Together these used 202 vCPU-hours.", "These runs were for 7 cuts of its faces together."]}}